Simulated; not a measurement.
{"series": "On the (100) face of a rock-salt oxide, ZrCl₄ converts the oxide: a metal atom leaves with Cl ligands, and the rest of the reagent stays", "what_changes": "the compound", "about": "These values are gathered from the members' own records, and the series may have further members that aren't given here. A pair of members is compared in the methods that have both. The methods disagree on it if two put it in opposite orders, each by more than any stated margin, and it's otherwise too close to tell if one is within that margin. Signs are counted likewise. A percentage is null where the mean size is within the margin. Agreement between methods doesn't show that they're right.", "quantities": [{"quantity": "the energy of the conversion, in eV", "methods_and_checks": ["A model of a step in thermal atomic layer etching. Materials and reagents are varied systematically, so this pair needn't be a known or workable etch. Each value is the energy of its equation's right side less the left, so a large positive one is a very unfavourable step. What isn't in square brackets is a gas. Each gas is the one written molecule, though some would condense or form dimers, as those of Al and Ga do strongly. A conversion counts from the free reagent and the bare surface, so it includes the binding of all that stays. The merely adsorbed reagent may lie far lower, so a negative value doesn't show that the oxide is etched. Plane-wave PAW DFT, with no zero-point terms. Learned potentials proposed the structures, r²SCAN+rVV10 converged them, and any other method is a single point on those. RPBE has no dispersion term, so can put a state that dispersion binds, as it does a large adsorbed molecule, far too high. This sort of step hasn't been checked against measurements on surfaces. With two or more ligands on the atom, one search alone can miss a far lower form. "], "members": [{"member": "CaO", "note": "[surface] + ZrCl₄ → [converted surface, 2 Cl] + CaCl₂.", "r²SCAN+rVV10": -2.26, "HSE06-D3(BJ)": -2.55, "rev-vdW-DF2": -1.93, "RPBE": -1.85, "ωB97M-V": -2.6}, {"member": "CoO", "note": "[surface] + ZrCl₄ → [converted surface, 2 Cl] + CoCl₂. HSE06-D3(BJ) and rev-vdW-DF2 are less sure here.", "r²SCAN+rVV10": -1.78, "HSE06-D3(BJ)": -1.97, "rev-vdW-DF2": -1.8, "RPBE": -1.0}, {"member": "MgO", "note": "[surface] + ZrCl₄ → [converted surface, 2 Cl] + MgCl₂.", "r²SCAN+rVV10": -1.1, "HSE06-D3(BJ)": -1.39, "rev-vdW-DF2": -0.92, "RPBE": -0.3, "ωB97M-V": -1.36}, {"member": "NiO", "note": "[surface] + ZrCl₄ → [converted surface, 2 Cl] + NiCl₂. HSE06-D3(BJ) is less sure here.", "r²SCAN+rVV10": -1.47, "HSE06-D3(BJ)": -1.76, "rev-vdW-DF2": -1.62, "RPBE": -0.84, "ωB97M-V": -1.69}], "agreement": {"margin": 0.03, "all methods but RPBE": {"on_each_member's_sign": {"agree": 4, "disagree": 0}, "on_each_pair's_order": {"agree": 6, "disagree": 0}}, "all methods": {"on_each_member's_sign": {"agree": 4, "disagree": 0}, "on_each_pair's_order": {"agree": 6, "disagree": 0}}, "HSE06-D3(BJ) against r²SCAN+rVV10": {"on_each_member's_sign": {"agree": 4, "disagree": 0}, "on_each_pair's_order": {"agree": 6, "disagree": 0}, "mean_difference": -0.265, "mean_absolute_difference_as_percent_of_the_mean_size": 16.0, "mean_absolute_difference_in_changes_between_members_as_percent_of_their_mean_size": 7.9}, "rev-vdW-DF2 against r²SCAN+rVV10": {"on_each_member's_sign": {"agree": 4, "disagree": 0}, "on_each_pair's_order": {"agree": 6, "disagree": 0}, "mean_difference": 0.085, "mean_absolute_difference_as_percent_of_the_mean_size": 10.3, "mean_absolute_difference_in_changes_between_members_as_percent_of_their_mean_size": 43.3}, "ωB97M-V against r²SCAN+rVV10": {"on_each_member's_sign": {"agree": 3, "disagree": 0}, "on_each_pair's_order": {"agree": 3, "disagree": 0}, "mean_difference": -0.273, "mean_absolute_difference_as_percent_of_the_mean_size": 17.0, "mean_absolute_difference_in_changes_between_members_as_percent_of_their_mean_size": 10.3}, "RPBE against r²SCAN+rVV10": {"on_each_member's_sign": {"agree": 4, "disagree": 0}, "on_each_pair's_order": {"agree": 6, "disagree": 0}, "mean_difference": 0.655, "mean_absolute_difference_as_percent_of_the_mean_size": 39.6, "mean_absolute_difference_in_changes_between_members_as_percent_of_their_mean_size": 34.8}}}]}